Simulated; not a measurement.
{"material": "Fm-3m Rh₂P(110) on P2₁2₁2₁ Ag₂SiO₃(001)", "family": "metals on semiconductors and insulators", "design": {"substrate": "Ag2SiO3", "film": "Rh2P", "fit": 1}, "method": "One abrupt interface between two stoichiometric slabs in vacuum, at 0 K, with the film strained to the substrate. Indices are on the axes of each space group's standard setting. Each crystal was relaxed beforehand in r²SCAN+rVV10 in VASP. The learned potential PET-MAD ranked its faces and endings, and with D3 chose the arrangement, and but for magnetic metals and some other magnets set the film's thinning and inner displacements and each slab's far face, which DFT holds as they are. r²SCAN+rVV10 in our DFT code (PAW, 480 eV, dipole correction) relaxed up to 6 Å on each side of the interface, and the same atoms of each slab alone, for up to three pairs of endings. The values are those of the pair with the highest work of separation less the cost of its two cuts, which is the potential's less what the bare slabs gain in DFT. Band edges are those of the unstrained bulk crystals in HSE06, plus any spin–orbit shift from r²SCAN in VASP, lined up by the atoms' potentials in each slab's middle, and followed to the interface along any field there.", "check_against_measurements": {"summary": "The barriers were compared with published measurements on 249 pairs, whatever face was measured and with a pair's two barriers related by its measured gap, and were 0.45 eV off for electrons and 0.53 for holes (root mean square), with the largest misses on wide gaps. Their differences between two substrates under one metal beat predicting none, though for electrons only narrowly without the gaps of over 5 eV, but those between two metals on one substrate didn't: they were 0.44 eV off against 0.38, though 70% of those measured at 0.2 eV or more had the right sign. The works were compared with those of 62 pairs, mostly from liquid drops on ceramics or glass and then raised by 28% (the median by which the solid metals' calculated surface energies exceed their liquids' measured surface tensions), and were 0.76 J/m² too high on average, most of all on nitrides, SiC and diamond, and their differences were worse than predicting none (1.04 against 0.54 J/m²). The dipole is unchecked. Where two metals' barriers were calculated to differ by 0.65 eV or more, the measured difference was typically a third of that, so a ranking of metals is the calculation's, and may not hold in real contacts. The 25 electron barriers that were calculated at 0.6 eV or less, with 1.5 eV or more for holes, were 0.5 eV too low on average. About a fifth of the library was added after this comparison: most of its magnets, ordered alloys and semimetals, every crystal of over 24 atoms, and those with Pr, Nd or a noble gas. Eleven electron barriers with those metals, seven of them Cr's, were then 0.77 eV off, or 0.43 without Cr on BN, which was 2.2 eV too low. Three more were stopped unfinished.", "properties": {"electron barrier": {"bar": "missed, with an error in a change of substrate of 0.63 eV, against a bar of 0.40 and 1.31 for predicting no change", "least_change_taken_as_resolved": "0.65 eV"}, "hole barrier": {"bar": "missed, with an error in a change of substrate of 0.80 eV, against a bar of 0.40 and 1.71 for predicting no change", "least_change_taken_as_resolved": "0.8 eV"}}, "failed": {"a barrier's change between two metals on one substrate": "an error of 0.44 eV, against a bar of 0.40 and 0.38 for predicting no change", "work of separation": "an error in a change of 1.04 J/m², against a bar of 0.45 and 0.54 for predicting no change"}}, "known_limit": "Against measurements of liquid metals on crystals with a gap, this method's works of separation did worse than predicting no change. They are those of ideal, clean faces, and can be many times the measured ones, above all on diamond, SiC and nitrides.", "warnings": ["Nothing tests how far the two crystals would react in time, or whether this interface could be grown. Other faces, endings or oxygen contents can give very different values."], "caution": "Some of these results are doubtful; see the notes after them.", "substrate": {"formula": "Ag2SiO3", "space_group": "P2_12_12_1", "lattice_lengths_A": [4.551, 6.998, 9.953], "face": "(001)", "cells_in_the_ending": 1, "outer_planes_before_relaxing": "Ag, O at 0.7 Å, Ag at 1.6 Å, SiO₂ at 2.3 Å", "on_the_relaxed_bare_face": "each element's outermost atom lies at a depth of 0.0 Å for Ag, 0.4 Å for O and 1.9 Å for Si", "hse06_gap_eV": 2.02, "r2scan_rvv10_gap_without_spin_orbit_coupling_eV": 0.99, "spin_orbit_coupling_included": true, "bare_ionisation_energy_eV": 6.03, "bare_electron_affinity_eV": 4.01}, "film": {"formula": "Rh2P", "space_group": "Fm-3m", "lattice_lengths_A": [5.498, 5.498, 5.498], "face": "(110)", "cells_in_the_ending": 1, "outer_planes_before_relaxing": "Rh₂P, Rh₂P at 1.9 Å", "on_the_relaxed_bare_face": "each element's outermost atom lies at a depth of 0.0 Å for Rh and 0.0 Å for P", "note": "The lattice lengths are the unstrained crystal's, and the bare levels the strained film's.", "bare_work_function_eV": 4.87}, "fit": "3 cells of Rh₂P(110) on 2 of Ag₂SiO₃(001), with [1-1-2] along [010], in 63.7 Å² and 174 atoms; the film is strained by +3.9% and −4.4% in the plane and +1.0% along its normal", "values": {"electron_barrier_eV": 1.17, "hole_barrier_eV": 0.85, "work_of_separation_J_per_m2": 1.73, "shortest_distance_across_A": 2.06, "interface_dipole_eV": -0.31}, "standard_errors": {}, "definitions": {"electron_barrier_eV": "The substrate's conduction edge less the Fermi level.", "hole_barrier_eV": "The Fermi level less the substrate's valence edge.", "work_of_separation_J_per_m2": "The energy to part the interface into two relaxed slabs, with the film still strained.", "shortest_distance_across_A": "The shortest distance between an atom of the substrate and one of the film.", "interface_dipole_eV": "How far joining raises the film's levels against the substrate's, from where a common vacuum level puts them."}, "search": ["the learned potential PET-MAD, with D3's dispersion, relaxed 32 placings, and has a work of separation of 1.92 J/m² for this one", "Ag₂SiO₃ ends, before relaxing and in one cell of its face, in Ag, O at 0.7 Å, Ag at 1.6 Å, SiO₂ at 2.3 Å", "Rh₂P ends, before relaxing and in one cell of its face, in Rh₂P, Rh₂P at 1.9 Å"], "other_endings": [], "bonding": "shortest distance across 2.06 Å (Rh–O, the film's atom first); contacts within 1.17 times their covalent radii and 0.7 Å of both atoms' shortest: Rh–O 3.1 per nm² at 2.06–2.09 Å, P–Ag 3.1 per nm² at 2.35–2.48 Å, Rh–Ag 15.7 per nm² at 2.72–3.04 Å", "structure": {"cell_A": [[0.0, 6.998, 0.0], [-9.102, 0.0, 0.0], [0.0, 0.0, 50.4]], "symbols": "Ag O Ag Si O O O O Si Ag O Ag Ag O Ag Si O O O O Si Ag O Ag Ag O Ag Si O O O O Si Ag O Ag Ag O Ag Si O O O O Si Ag O Ag Ag O Ag Si O O O O Si Ag O Ag Ag O Ag Si O O O O Si Ag O Ag Ag O Ag Si O O O O Si Ag O Ag Ag O Ag Si O O O O Si Ag O Ag Ag O Ag Si O O O O Si Ag O Ag Ag O Ag Si O O O O Si Ag O Ag Rh Rh P Rh Rh P Rh Rh P Rh Rh P Rh Rh P Rh Rh P Rh Rh P Rh Rh P Rh Rh P Rh Rh P Rh Rh P Rh Rh P Rh Rh P Rh Rh P Rh Rh P Rh Rh P Rh Rh P Rh Rh P", "substrate_atoms": 120, "positions_from_the_learned_potential_A": [[-2.32, 3.84, 7.28], [-3.69, 5.48, 7.26], [-4.53, 2.42, 8.74], [-4.27, 5.89, 8.68], [-0.84, 4.68, 9.07], [-0.44, 0.31, 8.89], [-2.69, 3.05, 9.94], [-3.14, 5.72, 9.92], [-2.05, 4.51, 10.18], [-1.81, 0.87, 10.56], [-1.36, 4.66, 11.65], [-4.49, 2.83, 11.74], [-0.04, 6.36, 12.21], [-3.17, 1.08, 12.38], [-2.72, 4.43, 13.32], [-2.51, 0.98, 13.86], [-1.38, 2.18, 13.98], [-1.86, 6.54, 14.13], [-4.14, 3.96, 14.85], [-3.65, 1.32, 15.0], [-0.23, 2.52, 15.12], [-0.45, 6.07, 15.66], [-0.93, 2.43, 16.59], [-2.37, 4.16, 16.69], [-2.18, 0.66, 17.26], [-3.62, 5.93, 17.37], [-4.1, 2.57, 18.3], [-4.32, 6.01, 18.83], [-0.9, 4.82, 18.95], [-0.41, 0.46, 19.1], [-2.69, 3.04, 19.83], [-3.18, 5.68, 19.98], [-2.04, 4.48, 20.09], [-1.83, 0.93, 20.63], [-1.35, 4.57, 21.56], [-4.45, 2.84, 21.67], [-0.1, 6.33, 22.24], [-3.2, 1.07, 22.34], [-2.72, 4.43, 23.27], [-2.51, 0.98, 23.81], [-1.38, 2.18, 23.93], [-1.86, 6.54, 24.08], [-4.14, 3.96, 24.8], [-3.65, 1.32, 24.95], [-0.23, 2.52, 25.07], [-0.45, 6.07, 25.61], [-0.89, 2.41, 26.55], [-2.33, 4.13, 26.64], [-2.04, 0.64, 27.41], [-3.56, 5.93, 27.21], [-4.1, 2.51, 28.23], [-4.26, 5.93, 28.68], [-0.81, 4.76, 28.78], [-0.4, 0.35, 29.31], [-2.48, 2.95, 29.59], [-3.12, 5.57, 29.79], [-1.95, 4.43, 29.93], [-2.77, 1.48, 31.13], [-1.24, 4.67, 31.34], [-0.56, 6.92, 31.66], [-6.87, 3.84, 7.28], [-8.24, 5.48, 7.26], [-9.08, 2.42, 8.74], [-8.83, 5.89, 8.68], [-5.39, 4.68, 9.07], [-4.99, 0.31, 8.89], [-7.24, 3.05, 9.94], [-7.69, 5.72, 9.92], [-6.6, 4.51, 10.18], [-6.36, 0.87, 10.56], [-5.91, 4.66, 11.65], [-9.04, 2.83, 11.74], [-4.59, 6.36, 12.21], [-7.72, 1.08, 12.38], [-7.27, 4.43, 13.32], [-7.06, 0.98, 13.86], [-5.93, 2.18, 13.98], [-6.41, 6.54, 14.13], [-8.69, 3.96, 14.85], [-8.2, 1.32, 15.0], [-4.78, 2.52, 15.12], [-5.0, 6.07, 15.66], [-5.48, 2.43, 16.59], [-6.92, 4.16, 16.69], [-6.73, 0.66, 17.26], [-8.17, 5.93, 17.37], [-8.66, 2.57, 18.3], [-8.87, 6.01, 18.83], [-5.45, 4.82, 18.95], [-4.97, 0.46, 19.1], [-7.24, 3.04, 19.83], [-7.73, 5.68, 19.98], [-6.6, 4.48, 20.09], [-6.38, 0.93, 20.63], [-5.9, 4.57, 21.56], [-9.0, 2.84, 21.67], [-4.65, 6.33, 22.24], [-7.75, 1.07, 22.34], [-7.27, 4.43, 23.27], [-7.06, 0.98, 23.81], [-5.93, 2.18, 23.93], [-6.41, 6.54, 24.08], [-8.69, 3.96, 24.8], [-8.2, 1.32, 24.95], [-4.78, 2.52, 25.07], [-5.0, 6.07, 25.61], [-5.49, 2.43, 26.53], [-6.98, 4.15, 26.68], [-6.68, 0.68, 27.28], [-8.16, 6.02, 27.32], [-8.66, 2.45, 28.38], [-8.8, 5.98, 28.82], [-5.4, 4.73, 28.73], [-4.92, 0.34, 29.09], [-7.02, 2.91, 29.76], [-7.63, 5.55, 29.88], [-6.46, 4.39, 29.98], [-7.12, 1.82, 31.69], [-5.63, 4.61, 31.34], [-5.12, 6.99, 31.24], [-4.62, 5.48, 43.14], [-6.09, 0.85, 43.13], [-5.35, 3.16, 43.09], [-4.6, 1.99, 41.2], [-6.09, 4.33, 41.2], [-5.35, 6.66, 41.25], [-7.64, 3.16, 39.27], [-3.05, 3.16, 39.27], [-5.35, 3.16, 39.26], [-4.6, 2.01, 37.31], [-6.08, 4.33, 37.32], [-5.35, 6.66, 37.34], [-7.63, 3.17, 35.41], [-6.09, 0.85, 35.42], [-5.35, 3.17, 35.29], [-4.62, 1.96, 33.4], [-6.16, 4.26, 33.3], [-5.34, 6.69, 33.57], [-1.58, 0.81, 43.14], [-3.05, 3.18, 43.13], [-2.32, 5.5, 43.09], [-1.57, 4.32, 41.2], [-3.06, 6.66, 41.2], [-2.31, 2.0, 41.25], [-4.61, 5.49, 39.27], [-0.02, 5.49, 39.27], [-2.31, 5.49, 39.26], [-1.58, 4.32, 37.32], [-3.06, 6.65, 37.3], [-2.32, 2.0, 37.33], [-4.62, 5.47, 35.35], [-3.05, 3.19, 35.36], [-2.32, 5.48, 35.29], [-1.59, 4.33, 33.33], [-3.03, 6.72, 33.4], [-2.32, 2.03, 33.5], [-7.65, 3.15, 43.14], [-0.02, 5.51, 43.13], [-8.39, 0.83, 43.09], [-7.64, 6.65, 41.2], [-0.02, 2.0, 41.2], [-8.38, 4.33, 41.25], [-1.58, 0.83, 39.27], [-6.09, 0.83, 39.27], [-8.38, 0.83, 39.26], [-7.64, 6.66, 37.32], [-0.02, 1.99, 37.32], [-8.38, 4.33, 37.34], [-1.58, 0.83, 35.4], [-0.04, 5.5, 35.4], [-8.39, 0.83, 35.34], [-7.61, 6.66, 33.46], [-0.04, 2.01, 33.45], [-8.39, 4.31, 33.57]], "relaxed_positions_A": [[-2.32, 3.84, 7.28], [-3.69, 5.48, 7.26], [-4.53, 2.42, 8.74], [-4.27, 5.89, 8.68], [-0.84, 4.68, 9.07], [-0.44, 0.31, 8.89], [-2.69, 3.05, 9.94], [-3.14, 5.72, 9.92], [-2.05, 4.51, 10.18], [-1.81, 0.87, 10.56], [-1.36, 4.66, 11.65], [-4.49, 2.83, 11.74], [-0.04, 6.36, 12.21], [-3.17, 1.08, 12.38], [-2.72, 4.43, 13.32], [-2.51, 0.98, 13.86], [-1.38, 2.18, 13.98], [-1.86, 6.54, 14.13], [-4.14, 3.96, 14.85], [-3.65, 1.32, 15.0], [-0.23, 2.52, 15.12], [-0.45, 6.07, 15.66], [-0.93, 2.43, 16.59], [-2.37, 4.16, 16.69], [-2.18, 0.66, 17.26], [-3.62, 5.93, 17.37], [-4.1, 2.57, 18.3], [-4.32, 6.01, 18.83], [-0.9, 4.82, 18.95], [-0.41, 0.46, 19.1], [-2.69, 3.04, 19.83], [-3.18, 5.68, 19.98], [-2.04, 4.48, 20.09], [-1.83, 0.93, 20.63], [-1.35, 4.57, 21.56], [-4.45, 2.84, 21.67], [-0.1, 6.33, 22.24], [-3.2, 1.07, 22.34], [-2.72, 4.43, 23.27], [-2.51, 0.98, 23.81], [-1.38, 2.18, 23.93], [-1.86, 6.54, 24.08], [-4.14, 3.96, 24.8], [-3.65, 1.32, 24.95], [-0.23, 2.52, 25.07], [-0.45, 6.07, 25.61], [-0.89, 2.43, 26.56], [-2.35, 4.14, 26.58], [-2.03, 0.66, 27.34], [-3.53, 5.97, 27.21], [-4.08, 2.5, 28.21], [-4.24, 5.94, 28.66], [-0.78, 4.78, 28.77], [-0.33, 0.35, 29.43], [-2.44, 2.93, 29.55], [-3.11, 5.55, 29.77], [-1.93, 4.42, 29.89], [-2.91, 1.55, 31.11], [-1.25, 4.63, 31.33], [-0.72, 6.91, 31.66], [-6.87, 3.84, 7.28], [-8.24, 5.48, 7.26], [-9.08, 2.42, 8.74], [-8.83, 5.89, 8.68], [-5.39, 4.68, 9.07], [-4.99, 0.31, 8.89], [-7.24, 3.05, 9.94], [-7.69, 5.72, 9.92], [-6.6, 4.51, 10.18], [-6.36, 0.87, 10.56], [-5.91, 4.66, 11.65], [-9.04, 2.83, 11.74], [-4.59, 6.36, 12.21], [-7.72, 1.08, 12.38], [-7.27, 4.43, 13.32], [-7.06, 0.98, 13.86], [-5.93, 2.18, 13.98], [-6.41, 6.54, 14.13], [-8.69, 3.96, 14.85], [-8.2, 1.32, 15.0], [-4.78, 2.52, 15.12], [-5.0, 6.07, 15.66], [-5.48, 2.43, 16.59], [-6.92, 4.16, 16.69], [-6.73, 0.66, 17.26], [-8.17, 5.93, 17.37], [-8.66, 2.57, 18.3], [-8.87, 6.01, 18.83], [-5.45, 4.82, 18.95], [-4.97, 0.46, 19.1], [-7.24, 3.04, 19.83], [-7.73, 5.68, 19.98], [-6.6, 4.48, 20.09], [-6.38, 0.93, 20.63], [-5.9, 4.57, 21.56], [-9.0, 2.84, 21.67], [-4.65, 6.33, 22.24], [-7.75, 1.07, 22.34], [-7.27, 4.43, 23.27], [-7.06, 0.98, 23.81], [-5.93, 2.18, 23.93], [-6.41, 6.54, 24.08], [-8.69, 3.96, 24.8], [-8.2, 1.32, 24.95], [-4.78, 2.52, 25.07], [-5.0, 6.07, 25.61], [-5.49, 2.45, 26.53], [-7.0, 4.18, 26.64], [-6.67, 0.71, 27.25], [-8.14, 6.08, 27.35], [-8.65, 2.45, 28.37], [-8.76, 6.0, 28.86], [-5.38, 4.73, 28.71], [-4.89, 0.35, 29.11], [-7.0, 2.88, 29.74], [-7.58, 5.51, 29.91], [-6.42, 4.36, 29.95], [-7.11, 1.88, 31.7], [-5.56, 4.55, 31.32], [-5.18, 6.96, 31.22], [-4.65, 5.47, 43.14], [-6.12, 0.83, 43.13], [-5.38, 3.15, 43.09], [-4.63, 1.97, 41.2], [-6.12, 4.32, 41.2], [-5.38, 6.65, 41.25], [-7.67, 3.15, 39.27], [-3.08, 3.14, 39.27], [-5.38, 3.15, 39.26], [-4.63, 1.99, 37.31], [-6.11, 4.33, 37.31], [-5.37, 6.64, 37.33], [-7.65, 3.16, 35.4], [-6.13, 0.84, 35.41], [-5.38, 3.16, 35.28], [-4.68, 1.92, 33.37], [-6.2, 4.25, 33.29], [-5.38, 6.66, 33.55], [-1.61, 0.8, 43.14], [-3.08, 3.17, 43.13], [-2.35, 5.48, 43.09], [-1.6, 4.3, 41.2], [-3.09, 6.65, 41.2], [-2.34, 1.98, 41.25], [-4.64, 5.48, 39.27], [-0.05, 5.48, 39.27], [-2.34, 5.48, 39.26], [-1.61, 4.31, 37.31], [-3.1, 6.63, 37.31], [-2.35, 1.98, 37.32], [-4.63, 5.46, 35.32], [-3.09, 3.16, 35.34], [-2.35, 5.47, 35.28], [-1.59, 4.32, 33.33], [-3.04, 6.73, 33.37], [-2.35, 2.01, 33.49], [-7.68, 3.13, 43.14], [-0.05, 5.5, 43.13], [-8.42, 0.82, 43.09], [-7.67, 6.64, 41.2], [-0.05, 1.98, 41.2], [-8.41, 4.32, 41.25], [-1.61, 0.81, 39.27], [-6.12, 0.81, 39.27], [-8.41, 0.81, 39.26], [-7.67, 6.64, 37.32], [-0.05, 1.98, 37.32], [-8.41, 4.31, 37.34], [-1.61, 0.8, 35.4], [-0.07, 5.48, 35.39], [-8.42, 0.82, 35.36], [-7.65, 6.66, 33.45], [-0.07, 1.99, 33.46], [-8.41, 4.29, 33.55]], "largest_force_eV_per_A": 0.024}, "notes_on_the_results": {"warnings": ["The joined cell has rearranged, moving an atom of Ag in Ag₂SiO₃ by 1.6 Å, and another search could end elsewhere.", "The crystals have begun to react or mix, and the values include that. These atoms have lost at least half of their shortest bonds to their own crystal, and are bonded to the other: 1 Ag of Ag₂SiO₃ (from O to P) and 1 Ag of Ag₂SiO₃ (from O to Rh).", "Alone, the slab of Ag₂SiO₃ has rearranged, moving an atom of Ag by 1.7 Å. Its bare levels are that slab's, and the work is measured against it."]}, "run_times": ["structure search with the learned potential PET-MAD and D3 (174 atoms): 649 s on 16 vCPUs (AMD EPYC).", "r²SCAN+rVV10 potentials and edges of a bulk crystal in our DFT code (24 atoms): 16 s on 16 vCPUs (AMD EPYC).", "HSE06 band edges of a bulk crystal in our DFT code (24 atoms): 9 s on 60 vCPUs (AMD EPYC).", "r²SCAN+rVV10 relaxation of a slab in our DFT code, 3 runs (54 to 174 atoms): 126 to 451 s each on 16 vCPUs (Intel Xeon).", "r²SCAN+rVV10 single point of a slab in our DFT code (174 atoms): 329 s on 60 vCPUs (Intel Xeon).", "r²SCAN+rVV10 single point of a slab in our DFT code, 2 runs (54 to 120 atoms): 88 to 232 s each on 16 vCPUs (Intel Xeon)."]}